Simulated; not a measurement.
{"material": "Fm-3m InTe(100) on F-43m ZnSe(110)", "family": "metals on semiconductors and insulators", "design": {"substrate": "ZnSe", "film": "InTe", "fit": 1}, "method": "One abrupt interface between two stoichiometric slabs in vacuum, at 0 K, with the film strained to the substrate. Indices are on the axes of each space group's standard setting. Each crystal was relaxed beforehand in r²SCAN+rVV10 in VASP. The learned potential PET-MAD ranked its faces and endings, and with D3 chose the arrangement, and but for magnetic metals and some other magnets set the film's thinning and inner displacements and each slab's far face, which DFT holds as they are. r²SCAN+rVV10 in our DFT code (PAW, 480 eV, dipole correction) relaxed up to 6 Å on each side of the interface, and the same atoms of each slab alone, for up to three pairs of endings. The values are those of the pair with the highest work of separation less the cost of its two cuts, which is the potential's less what the bare slabs gain in DFT. Band edges are those of the unstrained bulk crystals in HSE06, plus any spin–orbit shift from r²SCAN in VASP, lined up by the atoms' potentials in each slab's middle, and followed to the interface along any field there.", "check_against_measurements": {"summary": "The barriers were compared with published measurements on 249 pairs, whatever face was measured and with a pair's two barriers related by its measured gap, and were 0.45 eV off for electrons and 0.53 for holes (root mean square), with the largest misses on wide gaps. Their differences between two substrates under one metal beat predicting none, though for electrons only narrowly without the gaps of over 5 eV, but those between two metals on one substrate didn't: they were 0.44 eV off against 0.38, though 70% of those measured at 0.2 eV or more had the right sign. The works were compared with those of 62 pairs, mostly from liquid drops on ceramics or glass and then raised by 28% (the median by which the solid metals' calculated surface energies exceed their liquids' measured surface tensions), and were 0.76 J/m² too high on average, most of all on nitrides, SiC and diamond, and their differences were worse than predicting none (1.04 against 0.54 J/m²). The dipole is unchecked. Where two metals' barriers were calculated to differ by 0.65 eV or more, the measured difference was typically a third of that, so a ranking of metals is the calculation's, and may not hold in real contacts. The 25 electron barriers that were calculated at 0.6 eV or less, with 1.5 eV or more for holes, were 0.5 eV too low on average. About a fifth of the library was added after this comparison: most of its magnets, ordered alloys and semimetals, every crystal of over 24 atoms, and those with Pr, Nd or a noble gas. Eleven electron barriers with those metals, seven of them Cr's, were then 0.77 eV off, or 0.43 without Cr on BN, which was 2.2 eV too low. Three more were stopped unfinished.", "properties": {"electron barrier": {"bar": "missed, with an error in a change of substrate of 0.63 eV, against a bar of 0.40 and 1.31 for predicting no change", "least_change_taken_as_resolved": "0.65 eV"}, "hole barrier": {"bar": "missed, with an error in a change of substrate of 0.80 eV, against a bar of 0.40 and 1.71 for predicting no change", "least_change_taken_as_resolved": "0.8 eV"}}, "failed": {"a barrier's change between two metals on one substrate": "an error of 0.44 eV, against a bar of 0.40 and 0.38 for predicting no change", "work of separation": "an error in a change of 1.04 J/m², against a bar of 0.45 and 0.54 for predicting no change"}}, "known_limit": "Against measurements of liquid metals on crystals with a gap, this method's works of separation did worse than predicting no change. They are those of ideal, clean faces, and can be many times the measured ones, above all on diamond, SiC and nitrides. Our DFT code often warns that a k-mesh, which is shifted off Γ, lacks the crystal's symmetry. For 107 bulk crystals with that warning, the HSE06 gaps were within 0.1 eV of VASP's. Its effect on the slabs is untested.", "warnings": ["Nothing tests how far the two crystals would react in time, or whether this interface could be grown. Other faces, endings or oxygen contents can give very different values."], "caution": "Some of these results are doubtful; see the notes after them.", "substrate": {"formula": "ZnSe", "space_group": "F-43m", "lattice_lengths_A": [5.645, 5.645, 5.645], "face": "(110)", "cells_in_the_ending": 1, "outer_planes_before_relaxing": "ZnSe, ZnSe at 2.0 Å", "on_the_relaxed_bare_face": "each element's outermost atom lies at a depth of 0.0 Å for Se and 0.6 Å for Zn", "hse06_gap_eV": 2.34, "r2scan_rvv10_gap_without_spin_orbit_coupling_eV": 1.87, "spin_orbit_coupling_included": true, "bare_ionisation_energy_eV": 6.18, "bare_electron_affinity_eV": 3.83}, "film": {"formula": "InTe", "space_group": "Fm-3m", "lattice_lengths_A": [6.197, 6.197, 6.197], "face": "(100)", "cells_in_the_ending": 1, "outer_planes_before_relaxing": "InTe, InTe at 3.1 Å", "on_the_relaxed_bare_face": "each element's outermost atom lies at a depth of 0.0 Å for Te and 0.3 Å for In", "note": "The lattice lengths are the unstrained crystal's, and the bare levels the strained film's.", "bare_work_function_eV": 4.38}, "fit": "6 cells of InTe(100) on 5 of ZnSe(110), with [01-3] along [1-11], in 112.7 Å² and 148 atoms; the film is strained by +1.8% and −4.0% in the plane and +1.1% along its normal", "values": {"electron_barrier_eV": 1.08, "hole_barrier_eV": 1.26, "work_of_separation_J_per_m2": 0.27, "shortest_distance_across_A": 2.78, "interface_dipole_eV": -0.54}, "standard_errors": {}, "definitions": {"electron_barrier_eV": "The substrate's conduction edge less the Fermi level.", "hole_barrier_eV": "The Fermi level less the substrate's valence edge.", "work_of_separation_J_per_m2": "The energy to part the interface into two relaxed slabs, with the film still strained.", "shortest_distance_across_A": "The shortest distance between an atom of the substrate and one of the film.", "interface_dipole_eV": "How far joining raises the film's levels against the substrate's, from where a common vacuum level puts them."}, "search": ["the learned potential PET-MAD, with D3's dispersion, relaxed 32 placings, and has a work of separation of 0.30 J/m² for this one", "ZnSe ends, before relaxing and in one cell of its face, in ZnSe, ZnSe at 2.0 Å", "InTe ends, before relaxing and in one cell of its face, in InTe, InTe at 3.1 Å"], "other_endings": [], "bonding": "shortest distance across 2.78 Å (In–Zn, the film's atom first); contacts within 1.17 times their covalent radii and 0.7 Å of both atoms' shortest: In–Zn 1.8 per nm² at 2.78–2.80 Å, Te–Zn 0.9 per nm² at 2.86 Å", "structure": {"cell_A": [[-7.983, 5.645, 0.0], [-3.991, -11.289, 0.0], [0.0, 0.0, 44.8]], "symbols": "Zn Se Zn Se Zn Se Zn Se Zn Se Zn Se Zn Se Zn Se Zn Se Zn Se Zn Se Zn Se Zn Se Zn Se Zn Se Zn Se Zn Se Zn Se Zn Se Zn Se Zn Se Zn Se Zn Se Zn Se Zn Se Zn Se Zn Se Zn Se Zn Se Zn Se Zn Se Zn Se Zn Se Zn Se Zn Se Zn Se Zn Se Zn Se Zn Se Zn Se Zn Se Zn Se Zn Se Zn Se Zn Se Zn Se Zn Se Zn Se Zn Se Zn Se In Te In Te In Te In Te In Te In Te In Te In Te In Te In Te In Te In Te In Te In Te In Te In Te In Te In Te In Te In Te In Te In Te In Te In Te", "substrate_atoms": 100, "positions_from_the_learned_potential_A": [[-5.99, -2.41, 7.62], [-3.99, -1.29, 6.99], [-7.98, -5.66, 9.06], [-5.99, -4.24, 9.16], [-5.99, -2.81, 11.16], [-7.98, -1.39, 11.11], [-7.98, -5.64, 13.13], [-5.99, -4.23, 13.13], [-5.99, -2.82, 15.12], [-7.98, -1.41, 15.12], [-7.98, -5.64, 17.12], [-5.99, -4.23, 17.12], [-5.99, -2.82, 19.11], [-7.98, -1.41, 19.11], [-7.98, -5.66, 21.1], [-6.01, -4.22, 21.13], [-6.04, -2.8, 23.13], [-8.02, -1.36, 23.08], [-8.0, -5.32, 24.54], [-6.08, -4.12, 25.17], [-5.99, 3.24, 7.62], [-7.99, -6.93, 6.99], [-7.98, -0.01, 9.06], [-5.99, 1.41, 9.16], [-5.99, 2.83, 11.16], [-7.98, 4.25, 11.11], [-7.98, -0.0, 13.13], [-5.99, 1.41, 13.13], [-5.99, 2.82, 15.12], [-7.98, 4.23, 15.12], [-7.98, -0.0, 17.12], [-5.99, 1.41, 17.12], [-5.99, 2.82, 19.11], [-7.98, 4.23, 19.11], [-8.0, 0.03, 21.08], [-5.98, 1.4, 21.11], [-6.04, 2.72, 23.16], [-7.98, 4.2, 23.06], [-8.16, 0.07, 25.07], [-6.04, 1.37, 25.24], [-2.0, -2.41, 7.62], [-7.99, 4.36, 6.99], [-3.99, -5.66, 9.06], [-2.0, -4.24, 9.16], [-1.99, -2.81, 11.16], [-3.99, -1.39, 11.11], [-3.99, -5.64, 13.13], [-2.0, -4.23, 13.13], [-2.0, -2.82, 15.12], [-3.99, -1.41, 15.12], [-3.99, -5.64, 17.12], [-2.0, -4.23, 17.12], [-2.0, -2.82, 19.11], [-3.99, -1.41, 19.11], [-4.02, -5.65, 21.12], [-2.02, -4.23, 21.11], [-2.0, -2.84, 23.12], [-4.01, -1.41, 23.09], [-4.03, -5.42, 25.1], [-2.04, -4.02, 25.23], [-5.99, -8.05, 7.62], [-3.99, -6.93, 6.99], [-3.99, -0.01, 9.06], [-2.0, 1.41, 9.16], [-5.99, -8.46, 11.16], [-7.98, -7.04, 11.11], [-3.99, -0.0, 13.13], [-2.0, 1.41, 13.13], [-5.99, -8.47, 15.12], [-7.98, -7.06, 15.12], [-3.99, -0.0, 17.12], [-2.0, 1.41, 17.12], [-5.99, -8.47, 19.11], [-7.98, -7.06, 19.11], [-3.99, 0.0, 21.09], [-5.98, -9.87, 21.13], [-5.9, -8.49, 23.16], [-8.0, -7.17, 23.07], [-3.94, 0.37, 24.68], [-5.89, -9.82, 25.21], [-9.98, -2.41, 7.62], [-7.99, -1.29, 6.99], [-7.98, 5.63, 9.06], [-9.98, -4.24, 9.16], [-9.98, -2.81, 11.16], [-3.99, -7.04, 11.11], [0.0, 0.0, 13.13], [-9.98, -4.23, 13.13], [-9.98, -2.82, 15.12], [-3.99, -7.06, 15.12], [0.0, 0.0, 17.12], [-9.98, -4.23, 17.12], [-9.98, -2.82, 19.11], [-3.99, -7.06, 19.11], [-3.99, -11.28, 21.09], [-9.98, -4.24, 21.09], [-10.01, -2.77, 23.03], [-4.0, -6.98, 23.18], [-11.9, -5.62, 24.99], [-9.98, -4.12, 25.03], [-2.07, -0.27, 37.5], [-7.06, 4.43, 37.81], [-7.07, 4.43, 34.68], [-2.08, -0.27, 34.48], [-2.02, -0.35, 31.2], [-7.07, 4.47, 31.57], [-7.1, 3.95, 27.01], [-2.19, -0.42, 28.29], [-4.07, -5.92, 37.5], [-9.06, -1.21, 37.81], [-9.06, -1.22, 34.68], [-4.08, -5.92, 34.48], [-4.01, -5.99, 31.16], [-9.0, -1.21, 31.55], [-9.06, -1.76, 26.98], [-4.0, -6.18, 27.82], [-6.07, -2.15, 37.5], [-3.07, -3.1, 37.81], [-3.08, -3.1, 34.68], [-6.07, -2.16, 34.48], [-6.12, -2.14, 31.17], [-3.07, -3.11, 31.47], [-3.03, -3.32, 28.29], [-5.98, -2.15, 28.25], [-8.06, 1.61, 37.5], [-5.07, 0.67, 37.81], [-5.07, 0.67, 34.68], [-8.07, 1.61, 34.48], [-8.05, 1.65, 31.3], [-5.05, 0.65, 31.53], [-5.05, 0.64, 28.53], [-8.01, 1.5, 28.43], [-8.06, -7.8, 37.5], [-5.07, -8.74, 37.81], [-5.07, -8.74, 34.68], [-8.07, -7.8, 34.48], [-8.14, -7.77, 31.1], [-5.13, -8.81, 31.41], [-5.11, -8.92, 28.23], [-8.16, -7.87, 28.08], [-10.06, -4.04, 37.5], [-7.06, -4.98, 37.81], [-7.07, -4.98, 34.68], [-10.06, -4.04, 34.48], [-10.04, -3.99, 31.28], [-7.08, -4.97, 31.47], [-6.99, -5.04, 28.32], [-10.08, -4.16, 28.45]], "relaxed_positions_A": [[-5.99, -2.41, 7.62], [-3.99, -1.29, 6.99], [-7.98, -5.66, 9.06], [-5.99, -4.24, 9.16], [-5.99, -2.81, 11.16], [-7.98, -1.39, 11.11], [-7.98, -5.64, 13.13], [-5.99, -4.23, 13.13], [-5.99, -2.82, 15.12], [-7.98, -1.41, 15.12], [-7.98, -5.64, 17.12], [-5.99, -4.23, 17.12], [-5.99, -2.82, 19.11], [-7.98, -1.41, 19.11], [-7.98, -5.67, 21.11], [-6.01, -4.22, 21.13], [-6.04, -2.79, 23.14], [-8.02, -1.36, 23.07], [-8.0, -5.32, 24.55], [-6.08, -4.12, 25.17], [-5.99, 3.24, 7.62], [-7.99, -6.93, 6.99], [-7.98, -0.01, 9.06], [-5.99, 1.41, 9.16], [-5.99, 2.83, 11.16], [-7.98, 4.25, 11.11], [-7.98, 0.0, 13.13], [-5.99, 1.41, 13.13], [-5.99, 2.82, 15.12], [-7.98, 4.23, 15.12], [-7.98, 0.0, 17.12], [-5.99, 1.41, 17.12], [-5.99, 2.82, 19.11], [-7.98, 4.23, 19.11], [-8.0, 0.03, 21.08], [-5.98, 1.4, 21.1], [-6.05, 2.72, 23.15], [-7.98, 4.2, 23.05], [-8.17, 0.08, 25.05], [-6.06, 1.39, 25.22], [-2.0, -2.41, 7.62], [-7.99, 4.36, 6.99], [-3.99, -5.66, 9.06], [-2.0, -4.24, 9.16], [-1.99, -2.81, 11.16], [-3.99, -1.39, 11.11], [-3.99, -5.64, 13.13], [-2.0, -4.23, 13.13], [-2.0, -2.82, 15.12], [-3.99, -1.41, 15.12], [-3.99, -5.64, 17.12], [-2.0, -4.23, 17.12], [-2.0, -2.82, 19.11], [-3.99, -1.41, 19.11], [-4.02, -5.64, 21.12], [-2.02, -4.22, 21.11], [-2.01, -2.84, 23.13], [-4.01, -1.4, 23.1], [-4.03, -5.4, 25.08], [-2.05, -4.0, 25.23], [-5.99, -8.05, 7.62], [-3.99, -6.93, 6.99], [-3.99, -0.01, 9.06], [-2.0, 1.41, 9.16], [-5.99, -8.46, 11.16], [-7.98, -7.04, 11.11], [-3.99, 0.0, 13.13], [-2.0, 1.41, 13.13], [-5.99, -8.47, 15.12], [-7.98, -7.06, 15.12], [-3.99, 0.0, 17.12], [-2.0, 1.41, 17.12], [-5.99, -8.47, 19.11], [-7.98, -7.06, 19.11], [-3.98, 0.01, 21.09], [-5.98, -9.86, 21.13], [-5.89, -8.48, 23.17], [-7.99, -7.17, 23.07], [-3.94, 0.39, 24.7], [-5.87, -9.81, 25.21], [-9.98, -2.41, 7.62], [-7.99, -1.29, 6.99], [-7.98, 5.63, 9.06], [-9.98, -4.24, 9.16], [-9.98, -2.81, 11.16], [-3.99, -7.04, 11.11], [0.0, 0.0, 13.13], [-9.98, -4.23, 13.13], [-9.98, -2.82, 15.12], [-3.99, -7.06, 15.12], [0.0, 0.0, 17.12], [-9.98, -4.23, 17.12], [-9.98, -2.82, 19.11], [-3.99, -7.06, 19.11], [-3.99, -11.28, 21.09], [-9.98, -4.24, 21.09], [-10.0, -2.77, 23.03], [-3.99, -6.97, 23.18], [-11.9, -5.62, 24.98], [-9.98, -4.11, 25.05], [-2.06, -0.29, 37.69], [-7.05, 4.41, 38.0], [-7.05, 4.41, 34.87], [-2.07, -0.3, 34.67], [-1.98, -0.36, 31.19], [-7.09, 4.48, 31.67], [-7.09, 3.89, 26.96], [-2.18, -0.43, 28.28], [-4.06, -5.94, 37.69], [-9.05, -1.23, 38.0], [-9.05, -1.24, 34.87], [-4.06, -5.94, 34.67], [-3.96, -6.01, 31.13], [-8.97, -1.25, 31.66], [-8.99, -1.76, 26.99], [-3.97, -6.17, 27.83], [-6.05, -2.17, 37.69], [-3.06, -3.12, 38.0], [-3.06, -3.12, 34.87], [-6.06, -2.18, 34.67], [-6.11, -2.16, 31.17], [-3.08, -3.1, 31.5], [-3.01, -3.34, 28.34], [-5.98, -2.19, 28.25], [-8.05, 1.59, 37.69], [-5.06, 0.65, 38.0], [-5.06, 0.65, 34.87], [-8.05, 1.59, 34.67], [-8.05, 1.65, 31.32], [-5.02, 0.61, 31.55], [-5.04, 0.63, 28.56], [-7.99, 1.49, 28.44], [-8.05, -7.82, 37.69], [-5.06, -8.76, 38.0], [-5.06, -8.76, 34.87], [-8.05, -7.82, 34.67], [-8.2, -7.77, 31.07], [-5.11, -8.81, 31.41], [-5.12, -8.91, 28.27], [-8.16, -7.87, 28.04], [-10.04, -4.06, 37.69], [-7.05, -5.0, 38.0], [-7.05, -5.0, 34.87], [-10.05, -4.06, 34.67], [-10.04, -4.0, 31.26], [-7.07, -4.99, 31.49], [-6.98, -5.07, 28.39], [-10.05, -4.16, 28.43]], "largest_force_eV_per_A": 0.019}, "notes_on_the_results": {"warnings": ["The joined cell has rearranged, moving an atom of In in InTe by 1.6 Å, and another search could end elsewhere.", "In the joined cell, through much of the slab of InTe, some distances between neighbours have changed by about 0.4 Å beyond any strain, so it may no longer have the structure that is named."]}, "run_times": ["structure search with the learned potential PET-MAD and D3 (148 atoms): 217 s on 16 vCPUs (AMD EPYC).", "r²SCAN+rVV10 potentials and edges of a bulk crystal in our DFT code (2 atoms): 5 s on 16 vCPUs (Intel Xeon).", "HSE06 band edges of a bulk crystal in our DFT code (2 atoms): 6 s on 16 vCPUs (AMD EPYC).", "r²SCAN+rVV10 relaxation of a slab in our DFT code, 3 runs (48 to 148 atoms): 114 to 511 s each on 16 vCPUs (Intel Xeon).", "r²SCAN+rVV10 single point of a slab in our DFT code (148 atoms): 223 s on 60 vCPUs (Intel Xeon).", "r²SCAN+rVV10 single point of a slab in our DFT code, 2 runs (48 to 100 atoms): 53 to 170 s each on 16 vCPUs (Intel Xeon)."]}